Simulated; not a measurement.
{"material": "Fd-3m YIr₂(110) on F-43m AlSb(110)", "family": "metals on semiconductors and insulators", "design": {"substrate": "AlSb", "film": "YIr2", "fit": 1}, "method": "One abrupt interface between two stoichiometric slabs in vacuum, at 0 K, with the film strained to the substrate. Indices are on the axes of each space group's standard setting. Each crystal was relaxed beforehand in r²SCAN+rVV10 in VASP. The learned potential PET-MAD ranked its faces and endings, and with D3 chose the arrangement, and but for magnetic metals and some other magnets set the film's thinning and inner displacements and each slab's far face, which DFT holds as they are. r²SCAN+rVV10 in our DFT code (PAW, 480 eV, dipole correction) relaxed up to 6 Å on each side of the interface, and the same atoms of each slab alone, for up to three pairs of endings. The values are those of the pair with the highest work of separation less the cost of its two cuts, which is the potential's less what the bare slabs gain in DFT. Band edges are those of the unstrained bulk crystals in HSE06, plus any spin–orbit shift from r²SCAN in VASP, lined up by the atoms' potentials in each slab's middle, and followed to the interface along any field there.", "check_against_measurements": {"summary": "The barriers were compared with published measurements on 249 pairs, whatever face was measured and with a pair's two barriers related by its measured gap, and were 0.45 eV off for electrons and 0.53 for holes (root mean square), with the largest misses on wide gaps. Their differences between two substrates under one metal beat predicting none, though for electrons only narrowly without the gaps of over 5 eV, but those between two metals on one substrate didn't: they were 0.44 eV off against 0.38, though 70% of those measured at 0.2 eV or more had the right sign. The works were compared with those of 62 pairs, mostly from liquid drops on ceramics or glass and then raised by 28% (the median by which the solid metals' calculated surface energies exceed their liquids' measured surface tensions), and were 0.76 J/m² too high on average, most of all on nitrides, SiC and diamond, and their differences were worse than predicting none (1.04 against 0.54 J/m²). The dipole is unchecked. Where two metals' barriers were calculated to differ by 0.65 eV or more, the measured difference was typically a third of that, so a ranking of metals is the calculation's, and may not hold in real contacts. The 25 electron barriers that were calculated at 0.6 eV or less, with 1.5 eV or more for holes, were 0.5 eV too low on average. About a fifth of the library was added after this comparison: most of its magnets, ordered alloys and semimetals, every crystal of over 24 atoms, and those with Pr, Nd or a noble gas. Eleven electron barriers with those metals, seven of them Cr's, were then 0.77 eV off, or 0.43 without Cr on BN, which was 2.2 eV too low. Three more were stopped unfinished.", "properties": {"electron barrier": {"bar": "missed, with an error in a change of substrate of 0.63 eV, against a bar of 0.40 and 1.31 for predicting no change", "least_change_taken_as_resolved": "0.65 eV"}, "hole barrier": {"bar": "missed, with an error in a change of substrate of 0.80 eV, against a bar of 0.40 and 1.71 for predicting no change", "least_change_taken_as_resolved": "0.8 eV"}}, "failed": {"a barrier's change between two metals on one substrate": "an error of 0.44 eV, against a bar of 0.40 and 0.38 for predicting no change", "work of separation": "an error in a change of 1.04 J/m², against a bar of 0.45 and 0.54 for predicting no change"}}, "known_limit": "Against measurements of liquid metals on crystals with a gap, this method's works of separation did worse than predicting no change. They are those of ideal, clean faces, and can be many times the measured ones, above all on diamond, SiC and nitrides. Our DFT code often warns that a k-mesh, which is shifted off Γ, lacks the crystal's symmetry. For 107 bulk crystals with that warning, the HSE06 gaps were within 0.1 eV of VASP's. Its effect on the slabs is untested.", "warnings": ["Nothing tests how far the two crystals would react in time, or whether this interface could be grown. Other faces, endings or oxygen contents can give very different values."], "caution": "Some of these results are doubtful; see the notes after them.", "substrate": {"formula": "AlSb", "space_group": "F-43m", "lattice_lengths_A": [6.165, 6.165, 6.165], "face": "(110)", "cells_in_the_ending": 1, "outer_planes_before_relaxing": "AlSb, AlSb at 2.2 Å", "on_the_relaxed_bare_face": "each element's outermost atom lies at a depth of 0.0 Å for Sb and 0.8 Å for Al", "hse06_gap_eV": 1.55, "r2scan_rvv10_gap_without_spin_orbit_coupling_eV": 1.45, "spin_orbit_coupling_included": true, "bare_ionisation_energy_eV": 5.07, "bare_electron_affinity_eV": 3.51}, "film": {"formula": "YIr2", "space_group": "Fd-3m", "lattice_lengths_A": [7.514, 7.514, 7.514], "face": "(110)", "cells_in_the_ending": 1, "outer_planes_before_relaxing": "Ir₂, Y₂Ir₂ at 1.3 Å, Ir₂ at 2.7 Å", "on_the_relaxed_bare_face": "each element's outermost atom lies at a depth of 0.0 Å for Ir and 0.9 Å for Y", "note": "The lattice lengths are the unstrained crystal's, and the bare levels the strained film's.", "bare_work_function_eV": 4.52}, "fit": "2 cells of YIr₂(110) on 3 of AlSb(110), with [001] along [1-1-2], in 80.6 Å² and 126 atoms; the film is strained by +0.5% and +0.5% in the plane and −0.3% along its normal", "values": {"electron_barrier_eV": 0.82, "hole_barrier_eV": 0.74, "work_of_separation_J_per_m2": 2.7, "shortest_distance_across_A": 2.41, "interface_dipole_eV": 0.18}, "standard_errors": {}, "definitions": {"electron_barrier_eV": "The substrate's conduction edge less the Fermi level.", "hole_barrier_eV": "The Fermi level less the substrate's valence edge.", "work_of_separation_J_per_m2": "The energy to part the interface into two relaxed slabs, with the film still strained.", "shortest_distance_across_A": "The shortest distance between an atom of the substrate and one of the film.", "interface_dipole_eV": "How far joining raises the film's levels against the substrate's, from where a common vacuum level puts them."}, "search": ["the learned potential PET-MAD, with D3's dispersion, relaxed 32 placings of 3 pairs of endings, and has a work of separation of 3.00 J/m² for this one", "AlSb ends, before relaxing and in one cell of its face, in AlSb, AlSb at 2.2 Å", "YIr₂ ends, before relaxing and in one cell of its face, in Ir₂, Y₂Ir₂ at 1.3 Å, Ir₂ at 2.7 Å"], "other_endings": ["in the same DFT with YIr₂ ending in Ir, Y₂Ir₂ at 1.3 Å, Ir₂ at 2.7 Å (the cut goes through a plane of Ir₂, and leaves it partly filled, with Ir), which ranks 0.39 J/m² behind: electron barrier 1.01 eV, hole barrier 0.54 eV, dipole −0.32 eV and work of separation 2.24 J/m², with a bare work function of 4.21 eV for YIr₂ and Ir–Al nearest across (its joined cell's furthest atom, of Sb, moved 1.25 Å; less sure, for a rearranged joined cell)", "in the same DFT with YIr₂ ending in Y₂Ir₂, Ir₂ at 1.3 Å, Y₂Ir₂ at 2.7 Å, which ranks 0.79 J/m² behind: electron barrier 0.94 eV, hole barrier 0.61 eV, dipole −0.83 eV and work of separation 1.90 J/m², with a bare work function of 3.63 eV for YIr₂ and Ir–Al nearest across (its joined cell's furthest atom, of Sb, moved 1.06 Å)"], "bonding": "shortest distance across 2.41 Å (Ir–Al, the film's atom first); contacts within 1.17 times their covalent radii and 0.7 Å of both atoms' shortest: Ir–Al 14.9 per nm² at 2.41–2.89 Å, Ir–Sb 13.6 per nm² at 2.66–3.02 Å, Y–Sb 5.0 per nm² at 2.97–3.45 Å, Y–Al 5.0 per nm² at 3.02–3.09 Å", "structure": {"cell_A": [[4.359, 6.165, 0.0], [-8.719, 6.165, 0.0], [0.0, 0.0, 48.0]], "symbols": "Al Sb Al Sb Al Sb Al Sb Al Sb Al Sb Al Sb Al Sb Al Sb Al Sb Al Sb Al Sb Al Sb Al Sb Al Sb Al Sb Al Sb Al Sb Al Sb Al Sb Al Sb Al Sb Al Sb Al Sb Al Sb Al Sb Al Sb Al Sb Al Sb Al Sb Al Sb Al Sb Al Sb Y Y Ir Ir Ir Ir Y Y Ir Ir Ir Ir Y Y Ir Ir Ir Ir Y Y Ir Ir Ir Ir Y Y Ir Ir Ir Ir Y Y Ir Ir Ir Ir Y Y Ir Ir Ir Ir Y Y Ir Ir Ir Ir Y Y Ir Ir Ir Ir Y Y Ir Ir Ir Ir", "substrate_atoms": 66, "positions_from_the_learned_potential_A": [[-4.37, 6.65, 7.44], [-2.18, 7.9, 6.63], [-2.18, 9.22, 8.96], [-4.36, 10.77, 9.1], [-4.36, 6.19, 11.26], [-2.18, 7.74, 11.21], [-2.18, 9.25, 13.42], [-4.36, 10.79, 13.42], [-4.36, 6.17, 15.6], [-2.18, 7.71, 15.6], [-2.18, 9.25, 17.77], [-4.36, 10.79, 17.77], [-4.36, 6.17, 19.95], [-2.18, 7.71, 19.95], [-2.18, 9.25, 22.13], [-4.36, 10.79, 22.13], [-4.24, 6.14, 24.3], [-2.09, 7.64, 24.2], [-1.99, 9.48, 26.04], [-4.51, 10.7, 25.96], [-4.97, 6.0, 28.92], [-1.28, 8.2, 28.25], [-0.01, 0.49, 7.44], [-6.54, 7.9, 6.63], [-6.54, 9.22, 8.96], [0.0, 4.61, 9.1], [-0.0, 0.02, 11.26], [-6.54, 7.74, 11.21], [-6.54, 9.25, 13.42], [0.0, 4.62, 13.42], [0.0, 0.0, 15.6], [-6.54, 7.71, 15.6], [-6.54, 9.25, 17.77], [0.0, 4.62, 17.77], [-8.72, 6.17, 19.95], [-6.54, 7.71, 19.95], [2.18, 3.08, 22.13], [0.0, 4.62, 22.13], [-0.15, 0.2, 24.1], [-6.52, 7.53, 24.17], [2.04, 3.03, 26.13], [0.01, 4.59, 26.73], [-3.3, 10.4, 28.41], [-6.25, 8.54, 28.65], [-0.01, 6.65, 7.44], [-2.18, 1.73, 6.63], [-2.18, 3.06, 8.96], [-4.36, 4.61, 9.1], [-0.0, 6.19, 11.26], [-2.18, 1.57, 11.21], [-2.18, 3.08, 13.42], [-4.36, 4.62, 13.42], [0.0, 6.17, 15.6], [-2.18, 1.54, 15.6], [-2.18, 3.08, 17.77], [-4.36, 4.62, 17.77], [0.0, 6.17, 19.95], [-2.18, 1.54, 19.95], [-2.18, 3.08, 22.13], [-4.36, 4.62, 22.13], [0.1, 6.11, 24.42], [-2.26, 1.74, 24.54], [-2.11, 2.75, 27.28], [-4.25, 4.82, 26.63], [-1.64, 5.34, 28.85], [3.17, 6.23, 28.12], [-1.66, 1.29, 41.37], [-0.75, 7.2, 41.36], [-3.39, 5.78, 41.19], [-1.21, 4.24, 41.19], [-3.44, 3.4, 40.24], [1.02, 5.09, 40.24], [-1.77, 5.77, 38.73], [-0.66, 2.72, 38.73], [0.97, 7.33, 38.81], [-1.21, 8.87, 38.81], [0.97, 5.02, 37.52], [-3.4, 3.46, 37.52], [2.59, 7.33, 36.17], [-0.67, 7.33, 36.17], [-3.4, 5.79, 36.17], [-1.22, 4.25, 36.17], [-3.39, 3.48, 34.84], [0.96, 5.02, 34.84], [-1.76, 5.75, 33.54], [-0.67, 2.71, 33.54], [0.99, 7.34, 33.49], [-1.19, 8.86, 33.56], [1.0, 5.04, 32.15], [-3.41, 3.45, 32.09], [-1.7, 1.39, 30.77], [-0.6, 7.23, 30.97], [-3.33, 5.81, 30.84], [-1.17, 4.22, 30.95], [-3.52, 3.62, 29.15], [1.01, 5.07, 29.36], [-6.02, 4.37, 41.37], [-5.11, 10.29, 41.36], [0.97, 2.7, 41.19], [-5.57, 7.32, 41.19], [-7.8, 6.49, 40.24], [-3.34, 8.17, 40.24], [-6.13, 8.86, 38.73], [-5.02, 5.8, 38.73], [-3.39, 10.41, 38.81], [3.15, 5.79, 38.81], [-3.39, 8.11, 37.52], [-7.76, 6.55, 37.52], [-1.76, 10.41, 36.17], [-5.03, 10.41, 36.17], [0.96, 2.7, 36.17], [-5.57, 7.33, 36.17], [-7.75, 6.56, 34.84], [-3.4, 8.1, 34.84], [-6.14, 8.86, 33.53], [-5.01, 5.78, 33.58], [-3.4, 10.41, 33.53], [3.13, 5.78, 33.54], [-3.34, 8.07, 32.22], [-7.86, 6.61, 32.21], [-1.74, 10.34, 31.01], [-5.11, 10.46, 30.92], [0.99, 2.71, 30.84], [-5.57, 7.22, 31.16], [-7.57, 6.35, 29.55], [-3.67, 8.26, 29.54]], "relaxed_positions_A": [[-4.37, 6.65, 7.44], [-2.18, 7.9, 6.63], [-2.18, 9.22, 8.96], [-4.36, 10.77, 9.1], [-4.36, 6.19, 11.26], [-2.18, 7.74, 11.21], [-2.18, 9.25, 13.42], [-4.36, 10.79, 13.42], [-4.36, 6.17, 15.6], [-2.18, 7.71, 15.6], [-2.18, 9.25, 17.77], [-4.36, 10.79, 17.77], [-4.36, 6.17, 19.95], [-2.18, 7.71, 19.95], [-2.18, 9.25, 22.13], [-4.36, 10.79, 22.13], [-4.25, 6.18, 24.29], [-2.1, 7.68, 24.21], [-1.91, 9.5, 26.09], [-4.5, 10.62, 25.98], [-4.96, 6.0, 28.92], [-1.31, 8.19, 28.3], [-0.01, 0.49, 7.44], [-6.54, 7.9, 6.63], [-6.54, 9.22, 8.96], [0.0, 4.61, 9.1], [-0.0, 0.02, 11.26], [-6.54, 7.74, 11.21], [-6.54, 9.25, 13.42], [0.0, 4.62, 13.42], [0.0, 0.0, 15.6], [-6.54, 7.71, 15.6], [-6.54, 9.25, 17.77], [0.0, 4.62, 17.77], [-8.72, 6.17, 19.95], [-6.54, 7.71, 19.95], [2.18, 3.08, 22.13], [0.0, 4.62, 22.13], [-0.17, 0.17, 24.13], [-6.55, 7.53, 24.16], [2.01, 2.98, 26.17], [-0.02, 4.55, 26.72], [-3.3, 10.38, 28.45], [-6.27, 8.58, 28.72], [-0.01, 6.65, 7.44], [-2.18, 1.73, 6.63], [-2.18, 3.06, 8.96], [-4.36, 4.61, 9.1], [-0.0, 6.19, 11.26], [-2.18, 1.57, 11.21], [-2.18, 3.08, 13.42], [-4.36, 4.62, 13.42], [0.0, 6.17, 15.6], [-2.18, 1.54, 15.6], [-2.18, 3.08, 17.77], [-4.36, 4.62, 17.77], [0.0, 6.17, 19.95], [-2.18, 1.54, 19.95], [-2.18, 3.08, 22.13], [-4.36, 4.62, 22.13], [0.07, 6.1, 24.44], [-2.28, 1.72, 24.54], [-2.13, 2.72, 27.28], [-4.17, 4.88, 26.61], [-1.61, 5.28, 28.87], [3.17, 6.18, 28.12], [-1.65, 1.26, 41.41], [-0.74, 7.17, 41.4], [-3.38, 5.75, 41.23], [-1.2, 4.21, 41.23], [-3.43, 3.37, 40.28], [1.03, 5.06, 40.28], [-1.76, 5.74, 38.77], [-0.65, 2.69, 38.77], [0.98, 7.3, 38.85], [-1.2, 8.84, 38.85], [0.98, 5.0, 37.56], [-3.39, 3.43, 37.56], [2.6, 7.3, 36.21], [-0.66, 7.3, 36.21], [-3.39, 5.76, 36.21], [-1.21, 4.22, 36.21], [-3.38, 3.45, 34.88], [0.97, 4.99, 34.88], [-1.75, 5.72, 33.58], [-0.67, 2.69, 33.58], [1.0, 7.31, 33.54], [-1.19, 8.84, 33.61], [1.0, 5.01, 32.22], [-3.38, 3.43, 32.18], [-1.69, 1.38, 30.76], [-0.59, 7.21, 31.01], [-3.3, 5.79, 30.83], [-1.15, 4.22, 30.99], [-3.49, 3.53, 29.23], [1.01, 4.97, 29.39], [-6.01, 4.34, 41.41], [-5.1, 10.26, 41.4], [0.98, 2.67, 41.23], [-5.56, 7.29, 41.23], [-7.79, 6.46, 40.28], [-3.33, 8.14, 40.28], [-6.12, 8.83, 38.77], [-5.01, 5.77, 38.77], [-3.38, 10.38, 38.85], [3.16, 5.76, 38.85], [-3.38, 8.08, 37.56], [-7.75, 6.52, 37.56], [-1.75, 10.38, 36.21], [-5.02, 10.39, 36.21], [0.97, 2.67, 36.21], [-5.56, 7.3, 36.21], [-7.74, 6.53, 34.88], [-3.39, 8.07, 34.88], [-6.13, 8.82, 33.56], [-5.01, 5.76, 33.58], [-3.39, 10.37, 33.57], [3.14, 5.74, 33.6], [-3.31, 7.99, 32.3], [-7.88, 6.59, 32.3], [-1.75, 10.34, 31.05], [-5.1, 10.45, 30.97], [0.99, 2.68, 30.92], [-5.57, 7.19, 31.16], [-7.58, 6.34, 29.61], [-3.69, 8.27, 29.63]], "largest_force_eV_per_A": 0.056}, "notes_on_the_results": {"warnings": ["The joined cell has rearranged, moving an atom of Al in AlSb by 2.2 Å, and another search could end elsewhere."]}, "run_times": ["structure search with the learned potential PET-MAD and D3 (126 atoms): 346 s on 16 vCPUs (AMD EPYC).", "r²SCAN+rVV10 potentials and edges of a bulk crystal in our DFT code (2 atoms): 8 s on 16 vCPUs (AMD EPYC).", "HSE06 band edges of a bulk crystal in our DFT code (2 atoms): 15 s on 16 vCPUs (AMD EPYC).", "r²SCAN+rVV10 relaxation of a slab in our DFT code, 7 runs (60 to 126 atoms): 39 to 501 s each on 16 vCPUs (AMD EPYC, Intel Xeon).", "r²SCAN+rVV10 single point of a slab in our DFT code, 7 runs (60 to 126 atoms): 65 to 918 s each on 16 vCPUs (AMD EPYC, Intel Xeon)."]}